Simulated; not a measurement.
{"formula": "Cs3GdV2O8", "space_group": "P-3m1", "property": "effective masses", "method": {"name": "r²SCAN without spin–orbit coupling or phonons, as the bare bands' conductivity masses, averaged over each edge's carriers at 300 K", "program": "The DFT code and BoltzTraP2 26.3.1", "known_error": "We have no test on magnets or on bands as narrow as its holes', whose masses depend strongly on the functional, and whose real carriers often hop as small polarons."}, "notes": ["A carrier's mass is the harmonic mean over directions.", "The distance to the next band is the least at one k-point, among the states within 0.1 eV of the edge.", "A density-of-states mass is that of one band with both spins which would hold as many carriers.", "Spin–orbit coupling on its heavy atoms can change the masses markedly.", "The moments are held in their order, which a real crystal may have lost at 300 K. Another order, even of nearly the same energy, can halve or double a heavy mass.", "The remaining notes are on the crystal's structure and ground state.", "In a wide-gap oxide of Ti, V, Nb, Ta, Mo or W, the gap in r²SCAN is typically 0 to 15% below the measured edge of absorption, by our tests.", "r²SCAN can choose the wrong magnetic order, or give one to a crystal that really has none."], "caution": "The crystal's structure or ground state is in some doubt; see the notes after the results.", "values": {"electron_mass_mₑ": 1.3, "electron_masses_by_direction_mₑ": {"in the ab plane": 1.1, "along c": 2.6}, "electron_density_of_states_mass_mₑ": 1.3, "effective_density_of_conduction_states_at_300_K_per_cm3": 3.9e+19, "conduction_bottom_at": "Γ", "distance_to_the_next_conduction_band_of_its_spin_eV": 0.0, "distance_to_the_conduction_bottom_of_the_other_spin_eV": 0.11, "hole_mass_mₑ": 5.2, "hole_masses_by_direction_mₑ": {"in the ab plane": 7.6, "along c": 3.2}, "hole_density_of_states_mass_mₑ": 5.5, "effective_density_of_valence_states_at_300_K_per_cm3": 3.2e+20, "valence_top_at": "K", "distance_to_the_next_valence_band_of_its_spin_eV": 0.0, "distance_to_the_valence_top_of_the_other_spin_eV": 0.06}, "structure": {"cell": {"a": 6.135, "c": 8.337}, "sites": [["Cs", "1a", 0, 0, 0], ["Cs", "2d", "1/3", "2/3", 0.2731], ["Gd", "1b", 0, 0, 0.5], ["V", "2d", "1/3", "2/3", 0.7242], ["O", "2d", "1/3", "2/3", 0.9229], ["O", "6i", 0.1784, 0.8216, 0.6578]], "relaxed_in": "r²SCAN", "starting_structure": "a guess, made by putting other elements into another crystal's structure, and relaxing or resizing it with learned potentials"}, "ground_state": {"method": "r²SCAN", "program": "dft", "energy_above_hull_meV_per_atom": 0, "magnetic_order": "ferromagnetic", "kind_of_order_is_decided_in_this_method": false}, "notes_on_the_results": {"notes": ["Two bands of one spin meet at the conduction bottom, to within 5 meV.", "The remaining notes are on the crystal's structure and ground state.", "The magnetic order is undecided, since the lowest states are too close to rank with confidence.", "The gap depends on the order: in r²SCAN and on the same k-points, another state, with opposed spins and no net moment, has a gap that is 0.10 eV wider."]}, "run_times": {"this_property": ["r²SCAN single point with band energies, 5 runs (14 atoms, 144 k-points, spin-polarised): from 11 s (bands at 70 k-points) to 32 s (bands at 320 k-points) on 16 vCPUs, summing to 98 s.", "BoltzTraP2, band interpolation and Boltzmann transport (14 atoms, 17 bands, 265 irreducible k-points): 8 s on 4 vCPUs (AMD EPYC).", "Together these used 27 vCPU-minutes."]}}